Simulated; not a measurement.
{"material": "Cmc2₁ Ge₂ON₂(010) on Pbcn ZnTa₂O₆(010)", "family": "junctions of semiconductors and insulators", "design": {"substrate": "ZnTa2O6", "film": "Ge2ON2", "fit": 1}, "method": "Our DFT code. r²SCAN+rVV10 with PAW at 480 eV and a dipole correction, on two stoichiometric slabs that meet at one interface, in vacuum. A metal's slab is about 12 Å thick, and another's about 18 to 22 Å, or less in the densest crystals. The learned potential PET-MAD, with D3, thins the strained film, relaxes each slab's far face, and searches the placings of a few stored endings. It moves a magnetic metal, and some other magnets, only as a whole, and those thin as a usual metal does. For up to three pairs of endings, DFT then relaxes up to 6 Å on each side of the interface, with the rest of the film rigid, and the same atoms of each slab alone. The values are those of the pair with the highest work of separation less the cost of its two cuts, which is the potential's less what the bare slabs gain in DFT. Band edges are the unstrained bulk crystals' in HSE06, plus spin–orbit shifts from r²SCAN in VASP where an element is as heavy as Cu (in a magnet, only with Se, Br, Te or I). They are lined up by the atoms' potentials in each slab's middle, and followed to the interface along any field there. Where a metal's carriers enter r²SCAN's own bands, they are read just behind the relaxed atoms. The crystals were relaxed once beforehand in VASP's r²SCAN+rVV10, and PET-MAD ranked their faces.", "check_against_measurements": {"summary": "The valence offsets were compared with published measurements on 103 pairs, whatever face was measured, and the conduction offsets on 40, many of them derived from measured gaps. They were 0.91 and 0.93 eV off (root mean square). Half of the valence offsets were within 0.38 eV, but 19 missed by over 1 eV, and the worst by 3.9 eV. Sorted afterwards, those with a face that is said to be made neutral by a partly filled plane, or with a warning of a field, did no better than predicting no change, and those with a gap of over 6 eV were about 1.2 eV off. The work and the dipole are unchecked. About a fifth of the library was added after this comparison: most of its magnets, ordered alloys and semimetals, every crystal of over 24 atoms, and those with Pr, Nd or a noble gas.", "properties": {"valence offset": {"bar": "missed, with a mean error in a change of 0.92 eV, against a bar of 0.35 and 1.76 for predicting no change", "least_change_taken_as_resolved": "0.95 eV"}, "conduction offset": {"bar": "missed, with a mean error in a change of 0.70 eV, against a bar of 0.35 and 1.42 for predicting no change", "least_change_taken_as_resolved": "0.95 eV"}}}, "no_result": "The band edges of bulk ZnTa₂O₆ couldn't be calculated, so no DFT was run on the interface. The electrons did not reach self-consistency.", "run_times": ["structure search with the learned potential PET-MAD and D3 (178 atoms): 811 s on 16 vCPUs (AMD EPYC).", "r²SCAN+rVV10 potentials and edges of a bulk crystal in our DFT code, 2 runs (10 to 36 atoms): 5 to 16 s each on 16 vCPUs (AMD EPYC, Intel Xeon).", "HSE06 band edges of a bulk crystal in our DFT code (36 atoms): 21 s on 60 vCPUs (AMD EPYC).", "HSE06 band edges of a bulk crystal in our DFT code (10 atoms): 33 s on 16 vCPUs (AMD EPYC)."]}